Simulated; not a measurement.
{"series": "Adsorption of AlMe3 on layered materials", "what_changes": "the material", "about": "These values are gathered from the members' own records, and the series may have further members that aren't given here. A pair of members is compared in the methods that have both. The methods disagree on it if two put it in opposite orders, each by more than any stated margin, and it's otherwise too close to tell if one is within that margin. Signs are counted likewise. A percentage is null where the mean size is within the margin. Agreement between methods doesn't show that they're right.", "quantities": [{"quantity": "adsorption energy, in eV", "methods_and_checks": ["Plane-wave PAW DFT, with one adsorbate in a periodic slab's cell. A learned potential proposed the poses, r²SCAN+rVV10 relaxed the best, and the other functionals took its lowest structure, which they relaxed again on metals and left as it was elsewhere, so another form may be lower in them. Each value is for the lowest structure found in which the adsorbate stays whole, counted from the clean slab and the free adsorbate, and is negative for binding. A member that reacted in every start, or in effect in its lowest structure, is missing. Reactions weren't searched for and no barrier was calculated, so a member with no remark on a lower product may be only metastable too. Members can also differ in their cell, as each one's coverage shows, and unlike surfaces in their slab's thickness and in how fully they're ended."], "members": [{"member": "a free monolayer of h-BN", "note": "0.7 per nm²; Al partly bonded to the surface's N at 2.47 Å; counted from the monomer, though its vapour can be largely dimers; its class is unchecked against measurements", "r²SCAN+rVV10": -0.59, "rev-vdW-DF2": -0.52, "RPBE-D3": -0.48, "HSE06-D3": -0.59, "ωB97M-V": -0.68}, {"member": "a free monolayer of MoS₂", "note": "0.7 per nm²; Al partly bonded to the surface's S at 2.80 Å; counted from the monomer, though its vapour can be largely dimers; its class is unchecked against measurements", "r²SCAN+rVV10": -0.54, "rev-vdW-DF2": -0.51, "RPBE-D3": -0.59, "HSE06-D3": -0.78, "ωB97M-V": -0.61}, {"member": "a free monolayer of MoSe₂", "note": "0.7 per nm²; Al partly bonded to the surface's Se at 2.94 Å; counted from the monomer, though its vapour can be largely dimers; its class is unchecked against measurements", "r²SCAN+rVV10": -0.54, "rev-vdW-DF2": -0.5, "RPBE-D3": -0.61, "HSE06-D3": -0.81, "ωB97M-V": -0.63}, {"member": "a free monolayer of WS₂", "note": "0.7 per nm²; Al partly bonded to the surface's S at 2.86 Å; counted from the monomer, though its vapour can be largely dimers; its class is unchecked against measurements", "r²SCAN+rVV10": -0.53, "rev-vdW-DF2": -0.5, "RPBE-D3": -0.6, "HSE06-D3": -0.8, "ωB97M-V": -0.61}, {"member": "a free monolayer of WSe₂", "note": "0.7 per nm²; Al partly bonded to the surface's Se at 2.97 Å; counted from the monomer, though its vapour can be largely dimers; its class is unchecked against measurements", "r²SCAN+rVV10": -0.54, "rev-vdW-DF2": -0.49, "RPBE-D3": -0.63, "HSE06-D3": -0.83, "ωB97M-V": -0.62}], "agreement": {"margin": 0.05, "all methods": {"on_each_member's_sign": {"agree": 5, "disagree": 0}, "on_each_pair's_order": {"agree": 0, "disagree": 3, "too_close_to_tell": 7}}, "rev-vdW-DF2 against r²SCAN+rVV10": {"on_each_member's_sign": {"agree": 5, "disagree": 0}, "on_each_pair's_order": {"agree": 0, "disagree": 0, "too_close_to_tell": 10}, "mean_difference": 0.044, "mean_absolute_difference_as_percent_of_the_mean_size": 8.0, "mean_absolute_difference_in_changes_between_members_as_percent_of_their_mean_size": null}, "RPBE-D3 against r²SCAN+rVV10": {"on_each_member's_sign": {"agree": 5, "disagree": 0}, "on_each_pair's_order": {"agree": 0, "disagree": 1, "too_close_to_tell": 9}, "mean_difference": -0.034, "mean_absolute_difference_as_percent_of_the_mean_size": 14.2, "mean_absolute_difference_in_changes_between_members_as_percent_of_their_mean_size": null}, "HSE06-D3 against r²SCAN+rVV10": {"on_each_member's_sign": {"agree": 5, "disagree": 0}, "on_each_pair's_order": {"agree": 0, "disagree": 1, "too_close_to_tell": 9}, "mean_difference": -0.214, "mean_absolute_difference_as_percent_of_the_mean_size": 39.1, "mean_absolute_difference_in_changes_between_members_as_percent_of_their_mean_size": null}, "ωB97M-V against r²SCAN+rVV10": {"on_each_member's_sign": {"agree": 5, "disagree": 0}, "on_each_pair's_order": {"agree": 1, "disagree": 0, "too_close_to_tell": 9}, "mean_difference": -0.082, "mean_absolute_difference_as_percent_of_the_mean_size": 15.0, "mean_absolute_difference_in_changes_between_members_as_percent_of_their_mean_size": null}}}]}